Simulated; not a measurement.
{"material": "amorphous Si₆₇La₃₃ oxynitride with 20% N", "family": "silicate, aluminate and oxynitride glasses", "design": {"Al": 0, "Mg": 0, "Sr": 0, "La": 33, "Y": 0, "Sc": 0, "Ta": 0, "Ti": 0, "nitrogen": 20}, "nominal_atomic_percent": {"Si": 25.11, "La": 12.37, "O": 50.02, "N": 12.5}, "method": "One small cell of this glass, which a learned potential quenched from the melt. r²SCAN in the DFT code relaxed the atoms without spin, in a cell whose volume the potential had set, and HSE06 was run on the result. A gap lies between a cell's highest filled and lowest empty levels at Γ, so tail and defect states count. The formation energy is from the elements' crystals and O₂ and N₂ molecules, with no correction. The quench is many orders of magnitude faster than any real melt's, and the glass has no hydrogen or pores, so a deposited film may be denser or lighter. This composition may crystallise, unmix or lose nitrogen when it is really melted.", "check_against_measurements": "None of these values has been checked against measurements.", "atoms_in_the_cell": {"La": 10, "N": 10, "O": 40, "Si": 20}, "shows_crystalline_order": false, "formation_energy_ev_per_atom": -2.772, "r2scan_gap_ev": 3.371, "hse06_gap_ev": 4.883, "relaxation": {"converged": true, "steps": 7, "energy_change_ev": -0.127, "largest_force_left_ev_per_angstrom": 0.046}, "structure_from_the_learned_potential": {"cubic_cell_side_angstrom": 10.419, "positions_angstrom": {"La": [[6.365, 0.898, 8.471], [2.811, 0.31, 5.412], [3.876, 8.62, 9.016], [2.558, 5.103, 9.507], [0.052, 9.641, 2.874], [7.076, 6.833, 3.464], [0.318, 3.024, 3.453], [6.514, 1.033, 3.669], [9.452, 5.159, 7.141], [10.267, 0.421, 8.303]], "N": [[1.801, 2.838, 1.194], [0.674, 6.611, 8.121], [9.679, 8.621, 9.56], [4.366, 9.881, 3.051], [4.573, 1.871, 1.585], [4.412, 7.74, 4.984], [6.874, 8.964, 5.082], [8.453, 5.224, 2.145], [8.115, 0.503, 6.702], [4.935, 4.747, 5.356]], "O": [[8.187, 0.246, 2.016], [9.25, 7.663, 2.42], [8.643, 8.318, 7.114], [6.935, 9.163, 8.999], [1.161, 1.496, 6.649], [0.526, 3.997, 5.6], [3.02, 6.398, 6.881], [5.745, 7.31, 7.11], [5.02, 7.232, 2.475], [0.017, 0.798, 0.862], [6.706, 3.617, 0.551], [1.321, 0.968, 3.824], [8.868, 2.069, 4.58], [2.325, 7.971, 3.275], [4.975, 2.593, 9.294], [7.646, 5.37, 5.405], [2.933, 3.175, 6.099], [6.872, 2.842, 6.096], [4.104, 4.186, 0.921], [0.011, 6.222, 0.353], [9.172, 2.851, 7.302], [2.002, 8.88, 7.099], [4.835, 9.768, 6.892], [3.171, 3.432, 3.46], [9.555, 9.407, 4.889], [0.871, 7.045, 5.388], [6.742, 3.281, 3.099], [2.806, 5.701, 4.376], [4.826, 6.341, 9.275], [2.412, 0.131, 1.324], [8.325, 1.185, 9.8], [7.653, 6.678, 8.899], [0.625, 5.833, 2.919], [6.446, 4.835, 7.658], [1.314, 3.838, 8.109], [8.908, 2.708, 1.562], [4.665, 1.871, 4.875], [4.713, 9.991, 0.173], [1.777, 1.022, 9.374], [2.023, 7.643, 10.046]], "Si": [[4.072, 8.226, 3.312], [4.062, 0.186, 1.533], [8.314, 9.417, 5.9], [3.905, 6.161, 5.487], [5.214, 3.017, 0.387], [6.48, 4.445, 6.053], [5.539, 8.556, 6.026], [3.308, 3.048, 1.888], [7.663, 3.783, 1.891], [0.434, 7.415, 9.631], [1.589, 6.646, 3.957], [1.578, 1.307, 0.512], [6.141, 6.289, 8.344], [8.822, 1.201, 0.896], [3.999, 3.333, 4.896], [1.576, 7.327, 6.887], [8.386, 2.072, 6.117], [1.4, 3.108, 6.672], [9.755, 6.224, 1.86], [8.237, 8.258, 8.741]]}}, "structure_relaxed_by_dft": {"cubic_cell_side_angstrom": 10.419, "positions_angstrom": {"La": [[6.345, 0.883, 8.479], [2.768, 0.294, 5.413], [3.947, 8.565, 9.039], [2.587, 5.026, 9.495], [0.027, 9.65, 2.841], [7.043, 6.87, 3.412], [0.314, 3.012, 3.452], [6.549, 1.07, 3.706], [9.422, 5.155, 7.125], [10.234, 0.398, 8.32]], "N": [[1.824, 2.852, 1.184], [0.665, 6.562, 8.129], [9.714, 8.588, 9.594], [4.364, 9.87, 3.038], [4.584, 1.876, 1.586], [4.424, 7.732, 4.977], [6.904, 8.893, 5.092], [8.447, 5.233, 2.139], [8.054, 0.518, 6.668], [4.907, 4.733, 5.364]], "O": [[8.19, 0.279, 2.032], [9.221, 7.669, 2.388], [8.723, 8.388, 7.144], [6.962, 9.151, 9.004], [1.092, 1.487, 6.635], [0.52, 4.001, 5.621], [3.022, 6.385, 6.892], [5.735, 7.318, 7.143], [4.953, 7.215, 2.433], [0.02, 0.817, 0.885], [6.72, 3.626, 0.535], [1.303, 0.97, 3.825], [8.896, 2.101, 4.596], [2.297, 8.002, 3.303], [4.945, 2.624, 9.305], [7.613, 5.414, 5.373], [2.907, 3.129, 6.101], [6.865, 2.861, 6.039], [4.124, 4.203, 0.961], [0.05, 6.204, 0.378], [9.139, 2.863, 7.318], [1.993, 8.858, 7.134], [4.858, 9.764, 6.891], [3.154, 3.44, 3.469], [9.552, 9.453, 4.869], [0.868, 7.067, 5.412], [6.752, 3.287, 3.083], [2.793, 5.718, 4.383], [4.887, 6.28, 9.294], [2.427, 0.156, 1.308], [8.328, 1.193, 9.803], [7.695, 6.669, 8.848], [0.604, 5.867, 2.952], [6.477, 4.829, 7.624], [1.318, 3.789, 8.126], [8.919, 2.727, 1.554], [4.648, 1.861, 4.868], [4.722, 10.021, 0.147], [1.726, 1.043, 9.364], [2.066, 7.596, 10.024]], "Si": [[4.063, 8.226, 3.298], [4.074, 0.189, 1.523], [8.317, 9.421, 5.897], [3.902, 6.163, 5.489], [5.219, 3.043, 0.39], [6.48, 4.454, 6.015], [5.554, 8.544, 6.03], [3.325, 3.055, 1.898], [7.673, 3.788, 1.875], [0.464, 7.38, 9.641], [1.573, 6.667, 3.981], [1.581, 1.32, 0.506], [6.175, 6.265, 8.331], [8.83, 1.221, 0.897], [3.975, 3.318, 4.9], [1.574, 7.311, 6.917], [8.377, 2.085, 6.12], [1.372, 3.086, 6.678], [9.743, 6.232, 1.863], [8.273, 8.256, 8.758]]}}, "run_times": ["a learned potential's quench at 7 K/ps in LAMMPS, 4 melts to a run, 4 runs (398 to 400 atoms): 3,333 to 3,548 s each on 4 vCPUs (AMD EPYC).", "a learned potential's quench of 6 small cells in LAMMPS (80 atoms): 241 s on 4 vCPUs (AMD EPYC).", "r²SCAN relaxation, 6 runs (80 atoms): 29 to 92 s each on 16 vCPUs (AMD EPYC, Intel Xeon).", "r²SCAN single point, 6 runs (80 atoms): 7 to 10 s each on 16 vCPUs (AMD EPYC).", "HSE06 single point, 6 runs (80 atoms): 14 to 22 s each on 16 vCPUs (AMD EPYC)."]}